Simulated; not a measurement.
{"formula": "Ba7Sc(BO3)6", "space_group": "R-3", "property": "Bader charges", "method": {"name": "r²SCAN, with Bader's analysis of the density", "program": "our DFT code", "known_error": "In our tests on over 100 crystals, our DFT code's and VASP's mean charges of an element differed by 0.01 e in the median, and by about 0.3 e at most, in perchlorates, where our DFT code's match a calculation with all the electrons."}, "notes": ["A Bader charge is not an oxidation state: in a salt it's usually smaller, and in an alloy it also counts how the atoms share the space.", "Our own script averages the atoms' charges, and gives any maximum of the density on a bond between two like atoms of a non-metal or metalloid to those atoms.", "Electrons between the atoms, as in an electride, count as an atom's unless the density has a maximum there.", "The remaining notes are on the crystal's structure and ground state.", "Without a U, r²SCAN can turn an insulating oxide or halide with moments into a metal.", "r²SCAN can give a metal moments that are too large, or that the real one lacks, and can choose the wrong order."], "caution": "The crystal's structure or ground state is in some doubt; see the notes after the results.", "structure": {"cell": {"a": 13.128, "c": 9.672}, "sites": [["Ba", "3a", 0, 0, 0], ["Ba", "18f", 0.0434, 0.4691, 0.3052], ["Sc", "3b", 0, 0, 0.5], ["B", "18f", 0.058, 0.1952, 0.2504], ["O", "18f", 0.0026, 0.2532, 0.2019], ["O", "18f", 0.0397, 0.153, 0.3857], ["O", "18f", 0.0452, 0.8661, 0.168]], "relaxed_in": "r²SCAN", "starting_structure": "a guess, made by putting other elements into another crystal's structure, and relaxing or resizing it with learned potentials"}, "values": {"mean_charges_e": {"Ba": 1.63, "Sc": 2.15, "B": 2.39, "O": -1.55}, "mean_basin_volumes_Å3": {"Ba": 24.2, "Sc": 8.4, "B": 1.7, "O": 16.3}}, "ground_state": {"method": "r²SCAN", "program": "our DFT code", "energy_above_hull_meV_per_atom": 9, "magnetic_order": "ferromagnetic", "kind_of_order_is_decided_in_this_method": false}, "notes_on_the_results": {"notes": ["The remaining notes are on the crystal's structure and ground state.", "The magnetic order is undecided, since no order with opposed spins was tried.", "The ground state's Fermi level lies less than 0.1 eV below a gap of about 4.8 eV, with 1 hole between them for every 32 atoms. A functional without exact exchange, or a high symmetry, can spread out a carrier that the real crystal traps."]}, "run_times": {"this_property": ["Our DFT code, r²SCAN single point with Bader charges (32 atoms, 6×6×6 k-mesh, spin-polarised): 71 s on 16 vCPUs (AMD EPYC)."]}}